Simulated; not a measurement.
{"series": "Local modes of P_Te–P_Te in zinc-blende CdTe, by charge", "what_changes": "the charge", "about": "These values are gathered from the members' own records, and the series may have further members that aren't given here. A pair of members is compared in the methods that have both. The methods disagree on it if two put it in opposite orders, each by more than any stated margin, and it's otherwise too close to tell if one is within that margin. Signs are counted likewise. A percentage is null where the mean size is within the margin. Agreement between methods doesn't show that they're right.", "quantities": [{"quantity": "the harmonic wavenumber of the highest local vibrational mode of the defect's light atoms and their neighbours, in cm⁻¹", "methods_and_checks": ["Plane-wave PAW DFT in VASP, by finite displacements, in cells of 64 to 224 sites. Each method relaxes the defect itself, on one fixed lattice. A mode counts as local only outside the host's phonon bands, so a defect with none may still vibrate faster than one whose mode lies in a gap between them. Another method's value is for the mode that is highest in r²SCAN, though it may not be that method's own highest. It's r²SCAN's value times their ratio, which may be from a smaller cell or fewer k-points. A small v is a vacancy. For modes of heavier atoms, r²SCAN passed a check against 45 measured lines in semiconductors, with none in an oxide. It found no mode for one. Its harmonic values of the rest were 2.0% off on average and 9% at worst, and its changes between defects in one host were 8% off, with the right sign in 269 of the 270 that were over 3%. HSE06 was about 2% off, and PBEsol and RPBE 3 to 4% too low."], "members": [{"member": "+1", "note": "In r²SCAN it lies 195% above the host's phonon bands. The light atom with the largest share is P (50%), which is nearest to P at 2.17 Å and Cd at 2.60 Å.", "r²SCAN": 467.0, "HSE06": 487.0, "PBEsol": 456.0, "RPBE": 454.0}, {"member": "+2", "note": "In r²SCAN it lies 168% above the host's phonon bands. The light atom with the largest share is P (56%), which is nearest to P at 2.21 Å and Cd at 2.55 Å.", "r²SCAN": 425.0, "HSE06": 436.0, "PBEsol": 418.0, "RPBE": 423.0}], "agreement": {"margin": 10.0, "all methods": {"on_each_member's_sign": {"agree": 2, "disagree": 0}, "on_each_pair's_order": {"agree": 1, "disagree": 0}}, "HSE06 against r²SCAN": {"on_each_member's_sign": {"agree": 2, "disagree": 0}, "on_each_pair's_order": {"agree": 1, "disagree": 0}, "mean_difference": 15.5, "mean_absolute_difference_as_percent_of_the_mean_size": 3.5, "mean_absolute_difference_in_changes_between_members_as_percent_of_their_mean_size": 21.4}, "PBEsol against r²SCAN": {"on_each_member's_sign": {"agree": 2, "disagree": 0}, "on_each_pair's_order": {"agree": 1, "disagree": 0}, "mean_difference": -9.0, "mean_absolute_difference_as_percent_of_the_mean_size": 2.0, "mean_absolute_difference_in_changes_between_members_as_percent_of_their_mean_size": 9.5}, "RPBE against r²SCAN": {"on_each_member's_sign": {"agree": 2, "disagree": 0}, "on_each_pair's_order": {"agree": 1, "disagree": 0}, "mean_difference": -7.5, "mean_absolute_difference_as_percent_of_the_mean_size": 1.7, "mean_absolute_difference_in_changes_between_members_as_percent_of_their_mean_size": 26.2}}}]}